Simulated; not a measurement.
{"film": "amorphous In–Zn oxide (In:Zn = 1:3)", "defect": "one added Cl", "series": "Added Cl atoms in amorphous In–Zn oxide (In:Zn = 1:3), from site to site", "method": "Plane-wave PAW DFT in our DFT code, at the one k-point (¼, ¼, ¼) and at the film's own fixed lattice. r²SCAN found the structures, with the middle of a smooth cutoff at 330 eV in the searches and then at 540 eV. HSE06, DD-PBE0 and HISS are single points at those structures, at 510 eV. DD-PBE0 has 1/ε∞ = 0.252 of exact exchange, by the film's calculated ε∞, and HISS is a double range-separated hybrid. An even number of electrons was relaxed without spin, and then tested for a lower magnetic state in r²SCAN, but not in the hybrids. \"HSE06, relaxed\" is no single point, but has each structure converged again in HSE06. At each charge DFT relaxed starting structures about the site. Where a first round of those gave a form of the wanted sort, with an even number of electrons, a learned potential proposed more. The lowest form of that sort was taken, which needn't be the lowest in the cell. Where hops were searched, it then settled, step by step, into any lower minimum that it reaches with its charge kept, either over less than 0.2 eV or, if that minimum is no hop away, by a way no higher than its lowest hop. The film wasn't annealed about it. Only the ion Cl⁻ was searched, between the film's atoms or in the place of an O that it pushes out. The first starts lay within about 3.5 Å of the chosen O, and were followed wherever they relaxed to. A hop moves the defect by over 1.5 Å, or changes which anions are bonded to each other. It keeps its charge all the way, and in r²SCAN has a barrier back of at least 0.15 eV. Ways on which the charge leaves for a band weren't aimed at, and don't count. A move of under 2.5 Å counts only if the ion both loses a metal and gains one. Changing places with an O was hardly searched. A hop may only cross the void that it's in, and leaving that can take several times as much, so the lowest doesn't show how mobile it is. A hop's barrier is r²SCAN's highest saddle over the start, with no zero-point energy or correction for images. Where it has several, those within 0.1 eV of that one were tested too, and some lower ones, as where its prefactor is large. Its rate adds the waiting time over any of them that lengthens the wait by a quarter or more in some method. An untested one may still be the slowest. A rate is along that one way, and counts no time in any minimum but the start. A hop's end may fall further. A single hop may be undone, so these aren't the activation energies of diffusion. Climbing-image nudged elastic bands (NEBs) ran towards the likeliest neighbouring minima. A saddle was sought at each hump, and any that converged was relaxed down both sides, until saddles, or NEBs with no hump, joined the two ends, or a few rounds had run. The lowest hops found are given, with each sort of end in turn. Rates are from harmonic transition-state theory with quantum modes and no thermal expansion, times Skodje and Truhlar's tunnelling factor for a parabolic barrier. A prefactor is one saddle's rate divided by exp(−barrier/kT), so it includes the zero-point energy, which the barrier leaves out. Every method's rate has r²SCAN's prefactor, in which any other mode within 15 cm⁻¹ of zero counts as 15. The modes are the whole cell's, at the lower cutoff. Structures and charges are r²SCAN's. A way that was still unjoined after a few rounds of NEBs was dropped, unless those put it under every joined hop, in which case more were run. In, Ga and Zn count as bonded to O, F or N within 2.65, 2.35 and 2.5 Å, and to Cl within 0.35 more. Two anions are bonded within 2.1 Å, or 2.3 with Cl. A metal's count of O leaves out an added O₂. Its bond to O is broken or made if it passes that length by 0.15 Å on both sides.", "film's_making": "The film is modelled by 7 cubic, periodic and stoichiometric cells of 153 atoms, with no surface and no hydrogen of their own. A learned potential cooled each from a melt, at 30 K/ps from 1,900 to 700 K, at no pressure. Most compositions were cooled more slowly, but those like this one then tend to crystallise. 3 more of this film's cells were dropped for beginning to crystallise. r²SCAN relaxed the cells to zero pressure, though a cube keeps a shear stress of about 1 GPa, and aged them: it put a vacancy (neutral, and +2) or a proton at each O, or a hydride beside each metal atom, relaxed, undid that and relaxed again, and kept any form that was over 0.04 eV lower with no O–O or metal–metal bond. A wider search can still find lower ones. A sputtered or ALD film isn't made so, and its structure may differ.", "known_errors": "At 14 sites of seven such defects in two compositions, r²SCAN's search was repeated with about twice the starts and paths. Two, of F and Cl in an O's place, found lower starts and hadn't ended. Of the others' 14 lowest barriers, eight stayed within 0.05 eV, and six fell, by 3 to 23%, so a lower hop is often missed. Converged again in cells four times as large, in r²SCAN at the lower cutoff, 13 barriers moved by 0.06 eV (root mean square; 4% of their mean), and one of them by about 20%. Another, which moves 26 atoms, didn't converge there. At the same structures, 94 r²SCAN barriers, none of them O₂'s, differed in VASP by 0.05 eV (root mean square; 4% of their mean), and the oxide ion's by 9%. Against the RPA at the same structures, 131 barriers of F, Cl, N₂ and the oxide ion differed by 8% in r²SCAN, 4% in HSE06, 5% in DD-PBE0 and 14% in HISS (root mean squares, over their mean of 1.3 eV). These defects' prefactors weren't tested, and nor was the harmonic approximation.", "lab_check": "We know of no measured barrier or rate that is surely this defect's, so these values are unchecked.", "cell": {"atoms": "In18 Zn54 O81", "side_Å": 12.39, "film's_density_g/cm³": 6.03}, "site": "cell 3, site 77, an O that was chosen at random, apart from its cell's others", "charges": [{"charge": "−1", "start": {"it_is": "a chloride ion", "its_anions": [{"atom": "Cl", "its_metals_(and_how_many_O_each_has)": "Zn at 2.43 Å (3 O), Zn at 2.71 Å (4 O), Zn at 2.72 Å (4 O), In at 2.79 Å (4 O)", "Bader_charge_e": -0.7}]}, "search": "42 relaxations at neighbouring places, 46 NEBs and 32 saddles, some of which may be the same", "hops": [{"hop": "Cl moves to another place", "its_move_Å": 1.8, "its_metals": {"kept": "In", "lost": "Zn3", "gained": "Zn2"}, "saddles_on_the_way": 1, "at_the_highest": "a rearrangement on the way", "film's_change": {"furthest_move": "O by 2.48 Å", "move_over_0.5_Å": "6 O, 1 Cl, 5 Zn and 1 In", "bonds_broken": "10 Zn–O", "bonds_made": "1 In–O and 9 Zn–O"}, "saddle": {"its_unstable_mode_moves_most": "O", "its_anions": [{"atom": "Cl", "its_metals_(and_how_many_O_each_has)": "Zn at 2.36 Å (4 O), In at 2.56 Å (4 O), Zn at 2.66 Å (4 O), Zn at 2.81 Å (4 O)", "Bader_charge_e": -0.67}], "moving_O's_metals": "Zn at 1.93 Å (4 O), Zn at 1.96 Å (4 O), In at 2.04 Å (4 O), Zn at 2.44 Å (5 O)", "atoms_within_3.5_Å_of_the_moving_O_xyz": "O 0.00 0.00 0.00; Zn -1.78 -0.73 -0.15; Zn 1.03 -0.80 1.46; In 0.04 1.96 -0.57; Zn 0.70 -1.93 -1.32; O 2.22 -1.32 -0.15; O -1.81 -1.24 1.67; O 2.04 1.95 -0.03; O -1.24 -2.18 -1.43; Zn 2.92 0.36 -0.71; Cl -1.51 1.19 -2.45; O -1.79 2.64 0.18", "imaginary_wavenumber_cm⁻¹": 42}, "end": {"it_is": "a chloride ion", "its_anions": [{"atom": "Cl", "its_metals_(and_how_many_O_each_has)": "Zn at 2.28 Å (4 O), In at 2.63 Å (5 O), Zn at 2.78 Å (4 O)", "Bader_charge_e": -0.69}]}, "end_over_the_start_eV": {"r²SCAN": 0.94, "HSE06": 1.05, "DD-PBE0": 1.05, "HISS": 1.12, "HSE06, relaxed": 1.05}, "barrier_eV": {"r²SCAN": 1.23, "HSE06": 1.26, "DD-PBE0": 1.26, "HISS": 1.29}, "barrier's_range_across_methods": {"eV": 0.06, "percent_of_their_mean": 5}, "zero-point_change_eV": 0.01, "rates": {"100 °C": {"prefactor_THz": 28.0, "log10_of_the_rate_per_second": {"r²SCAN": -3.1, "HSE06": -3.5, "DD-PBE0": -3.6, "HISS": -4.0}, "range_in_decades": 0.8}, "250 °C": {"prefactor_THz": 31.0, "log10_of_the_rate_per_second": {"r²SCAN": 1.7, "HSE06": 1.4, "DD-PBE0": 1.3, "HISS": 1.1}, "range_in_decades": 0.6}, "400 °C": {"prefactor_THz": 33.0, "log10_of_the_rate_per_second": {"r²SCAN": 4.3, "HSE06": 4.1, "DD-PBE0": 4.1, "HISS": 3.9}, "range_in_decades": 0.5}}, "notes": ["At the saddle, a run in relaxed HSE06 failed.", "Much of the cell rearranges on the way, so its barrier and prefactor may depend strongly on the cell's size."]}, {"hop": "Cl moves to another place", "its_move_Å": 1.63, "its_metals": {"kept": "Zn2", "lost": "InZn", "gained": "In2Zn"}, "saddles_on_the_way": 4, "at_the_highest": "a rearrangement on the way", "film's_change": {"furthest_move": "Cl by 1.63 Å", "move_over_0.5_Å": "1 Cl, 8 O, 8 Zn and 1 In", "bonds_broken": "2 In–O and 10 Zn–O", "bonds_made": "3 In–O and 7 Zn–O"}, "saddle": {"its_unstable_mode_moves_most": "O", "its_anions": [{"atom": "Cl", "its_metals_(and_how_many_O_each_has)": "Zn at 2.35 Å (4 O), Zn at 2.39 Å (3 O), Zn at 2.40 Å (4 O), In at 2.65 Å (5 O)", "Bader_charge_e": -0.67}], "moving_O's_metals": "Zn at 1.92 Å (4 O), Zn at 2.12 Å (4 O), In at 2.15 Å (6 O)", "atoms_within_3.5_Å_of_the_moving_O_xyz": "O 0.00 0.00 0.00; Zn 1.63 -0.25 -0.98; Zn 1.21 1.45 0.96; In -2.11 -0.39 -0.05; Zn 1.38 -2.12 1.24; Zn -1.09 2.49 -0.75; Zn -0.16 -0.13 -2.86; Cl -0.12 0.78 2.84; O 2.79 1.08 -0.12; O -2.51 1.62 0.30; O 2.38 -1.94 -0.42; O -2.24 -0.16 -2.17; O 0.27 3.09 0.43; O -0.11 -3.13 0.78; O -0.51 1.85 -2.59; O -0.23 -2.17 -2.52; O 1.98 0.38 -2.78; Zn -1.10 -3.13 -1.04; Zn -2.33 1.32 2.24", "imaginary_wavenumber_cm⁻¹": 71}, "end": {"it_is": "a chloride ion", "its_anions": [{"atom": "Cl", "its_metals_(and_how_many_O_each_has)": "Zn at 2.34 Å (4 O), Zn at 2.35 Å (3 O), Zn at 2.40 Å (4 O), In at 2.67 Å (5 O), In at 2.98 Å (4 O)", "Bader_charge_e": -0.66}]}, "end_over_the_start_eV": {"r²SCAN": 1.16, "HSE06": 1.08, "DD-PBE0": 1.09, "HISS": 0.98, "HSE06, relaxed": 1.08}, "barrier_eV": {"r²SCAN": 1.48, "HSE06": 1.45, "DD-PBE0": 1.46, "HISS": 1.41, "HSE06, relaxed": 1.44}, "barrier's_range_across_methods": {"eV": 0.07, "percent_of_their_mean": 5}, "zero-point_change_eV": 0.07, "other_saddles_that_slow_it": [{"over_r²SCAN's_highest_eV": {"r²SCAN": -0.06, "HSE06": -0.07, "DD-PBE0": -0.07, "HISS": -0.07}, "imaginary_wavenumber_cm⁻¹": 69, "zero-point_change_eV": 0.08, "prefactor_THz": {"100 °C": 0.052, "250 °C": 0.072, "400 °C": 0.083}}], "rates": {"100 °C": {"prefactor_THz": 0.17, "log10_of_the_rate_per_second": {"r²SCAN": -9.0, "HSE06": -8.5, "DD-PBE0": -8.6, "HISS": -8.0, "HSE06, relaxed": -8.4}, "range_in_decades": 1.0}, "250 °C": {"prefactor_THz": 0.23, "log10_of_the_rate_per_second": {"r²SCAN": -3.2, "HSE06": -2.8, "DD-PBE0": -2.9, "HISS": -2.5, "HSE06, relaxed": -2.8}, "range_in_decades": 0.7}, "400 °C": {"prefactor_THz": 0.26, "log10_of_the_rate_per_second": {"r²SCAN": 0.0, "HSE06": 0.3, "DD-PBE0": 0.2, "HISS": 0.6, "HSE06, relaxed": 0.3}, "range_in_decades": 0.6}}, "notes": ["Its rates count the other saddle given too, while the barrier and the prefactor beside them are those of r²SCAN's highest alone. A height over it is from single points at both saddles, as the search left them, with spin tested only at a narrow gap. Relaxed HSE06 takes HSE06's.", "Much of the cell rearranges on the way, so its barrier and prefactor may depend strongly on the cell's size."]}], "notes": ["r²SCAN's search also met a minimum 0.29 eV under the start, with the defect 5.8 Å away and 14 of the atoms moved by over 0.5 Å. That may be a gain of the film's own."]}], "note_on_the_runs": "A run of rough relaxations has up to four, with the time of all and the steps of the longest.", "run_times": ["rough r²SCAN relaxations of a search, in our DFT code, 12 runs (154 atoms): 89 to 1,584 s each on 4 vCPUs (AMD EPYC, Intel Xeon).", "rough r²SCAN bands, with their saddles and descents, in our DFT code, 46 runs (154 atoms): 171 to 6,507 s each on 4 vCPUs (AMD EPYC, Intel Xeon).", "r²SCAN saddle search and single point, in our DFT code, 2 runs (154 atoms): 170 to 1,276 s each on 8 vCPUs (AMD EPYC, Intel Xeon).", "single points in HSE06, DD-PBE0, HISS, with the search for lower states, in our DFT code, 4 runs (154 atoms): 38 to 57 s each on one H100.", "r²SCAN relaxation and single point, in our DFT code, 2 runs (154 atoms): 1,150 to 1,216 s each on 8 vCPUs (Intel Xeon).", "HSE06 relaxation and single point, in our DFT code, 2 runs (154 atoms): 20 to 27 s each on one H100.", "the whole cell's rough r²SCAN force constants, by finite differences, in our DFT code, 4 runs (154 atoms): 152 to 194 s each on one H100.", "HSE06 saddle search and single point, in our DFT code (154 atoms): 30 s on one H100.", "single points in r²SCAN, HSE06, DD-PBE0, HISS, with the search for lower states, in our DFT code, 2 runs (154 atoms): 39 to 47 s each on one H100."]}